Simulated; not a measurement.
{"film": "amorphous In–Ga–Zn oxide (In:Ga:Zn = 1:2:1)", "defect": "an added O₂ molecule", "series": "O₂ molecules in amorphous In–Ga–Zn oxide (In:Ga:Zn = 1:2:1), from site to site", "method": "Plane-wave PAW DFT in our DFT code, at the one k-point (¼, ¼, ¼) and at the film's own fixed lattice. r²SCAN found the structures, with the middle of a smooth cutoff at 330 eV in the searches and then at 540 eV. HSE06, DD-PBE0 and HISS are single points at those structures, at 510 eV. DD-PBE0 has 1/ε∞ = 0.287 of exact exchange, by the film's calculated ε∞, and HISS is a double range-separated hybrid. An even number of electrons was relaxed without spin, and then tested for a lower magnetic state in r²SCAN, but not in the hybrids. \"HSE06, relaxed\" is no single point, but has each structure converged again in HSE06. At each charge DFT relaxed starting structures about the site. Where a first round of those gave a form of the wanted sort, with an even number of electrons, a learned potential proposed more. The lowest form of that sort was taken, which needn't be the lowest in the cell. Where hops were searched, it then settled, step by step, into any lower minimum that it reaches with its charge kept, either over less than 0.2 eV or, if that minimum is no hop away, by a way no higher than its lowest hop. The film wasn't annealed about it. The two added O stay bonded: as a molecule at 0, a superoxide at −1 and a peroxide at −2. Unlike other even forms, the molecule was relaxed with spin, as a triplet, and has to keep at least 1.4 of its spin of 2 on its own atoms. Two separate added O may lie lower, and so may the charge −4, as two oxide ions. The first starts lay within about 3.5 Å of the chosen O, and were followed wherever they relaxed to. No dispersion correction was added, which would lower a molecule's energy in the film. Its turning and rattling are treated as harmonic vibrations, which is crude in a wide void. A hop moves the defect by over 1.5 Å, or changes which anions are bonded to each other. It keeps its charge all the way, and in r²SCAN has a barrier back of at least 0.15 eV. Ways on which the charge leaves for a band weren't aimed at, and don't count. A hop may only cross the void that it's in, and leaving that can take several times as much, so the lowest doesn't show how mobile it is. It starts beside its cell's widest void, so the barriers to leaving that are probably higher than those between narrower places. Only the triplet's moves to other voids were aimed at, and at most sites only to those in which the molecule has at least 1.6 of its spin. That shuts out narrow voids, and any where it shares its spin with the film's O. A way counts if it keeps 1.4 at every minimum, though it may have less at a saddle. Splitting, or bonding to the film's O as a singlet, may be easier. A hop's barrier is r²SCAN's highest saddle over the start, with no zero-point energy or correction for images. Where it has several, those within 0.1 eV of that one were tested too, and some lower ones, as where its prefactor is large. Its rate adds the waiting time over any of them that lengthens the wait by a quarter or more in some method. An untested one may still be the slowest. A rate is along that one way, and counts no time in any minimum but the start. A hop's end may fall further. A single hop may be undone, so these aren't the activation energies of diffusion. Climbing-image nudged elastic bands (NEBs) ran towards the likeliest neighbouring minima. A saddle was sought at each hump, and any that converged was relaxed down both sides, until saddles, or NEBs with no hump, joined the two ends, or a few rounds had run. The lowest hops found are given, with each sort of end in turn. Rates are from harmonic transition-state theory with quantum modes and no thermal expansion, times Skodje and Truhlar's tunnelling factor for a parabolic barrier. A prefactor is one saddle's rate divided by exp(−barrier/kT), so it includes the zero-point energy, which the barrier leaves out. Every method's rate has r²SCAN's prefactor, in which any other mode within 15 cm⁻¹ of zero counts as 15. The modes are the whole cell's, at the lower cutoff. Structures and charges are r²SCAN's. A way that was still unjoined after a few rounds of NEBs was dropped, unless those put it under every joined hop, in which case more were run. In, Ga and Zn count as bonded to O, F or N within 2.65, 2.35 and 2.5 Å, and to Cl within 0.35 more. Two anions are bonded within 2.1 Å, or 2.3 with Cl. A metal's count of O leaves out an added O₂. Its bond to O is broken or made if it passes that length by 0.15 Å on both sides.", "film's_making": "The film is modelled by 8 cubic, periodic and stoichiometric cells of 171 atoms, with no surface and no hydrogen of their own. A learned potential cooled each from a melt, at 10 K/ps from 1,900 to 700 K, at no pressure. r²SCAN relaxed the cells to zero pressure, though a cube keeps a shear stress of about 1 GPa, and aged them: it put a vacancy (neutral, and +2) or a proton at each O, or a hydride beside each metal atom, relaxed, undid that and relaxed again, and kept any form that was over 0.04 eV lower with no O–O or metal–metal bond. A wider search can still find lower ones. A sputtered or ALD film isn't made so, and its structure may differ.", "known_errors": "At 14 sites of seven such defects in two compositions, r²SCAN's search was repeated with about twice the starts and paths. Two, of F and Cl in an O's place, found lower starts and hadn't ended. Of the others' 14 lowest barriers, eight stayed within 0.05 eV, and six fell, by 3 to 23%, so a lower hop is often missed. Converged again in cells four times as large, in r²SCAN at the lower cutoff, 13 barriers moved by 0.06 eV (root mean square; 4% of their mean), and one of them by about 20%. Another, which moves 26 atoms, didn't converge there. At the same structures, 94 r²SCAN barriers, none of them O₂'s, differed in VASP by 0.05 eV (root mean square; 4% of their mean), and the oxide ion's by 9%. Against the RPA at the same structures, 131 barriers of F, Cl, N₂ and the oxide ion differed by 8% in r²SCAN, 4% in HSE06, 5% in DD-PBE0 and 14% in HISS (root mean squares, over their mean of 1.3 eV). These defects' prefactors weren't tested, and nor was the harmonic approximation.", "lab_check": "We know of no measured barrier or rate that is surely this defect's, so these values are unchecked.", "cell": {"atoms": "In18 Ga36 Zn18 O99", "side_Å": 12.86, "film's_density_g/cm³": 5.66}, "site": "cell 1, site 104, an O that was chosen beside its cell's widest void", "charges": [{"charge": "0", "start": {"it_is": "a triplet O₂ molecule", "bonds": ["O–O at 1.209 Å"], "its_anions": [{"atom": "O", "its_metals_(and_how_many_O_each_has)": "none", "Bader_charge_e": -0.02, "spin": 0.95}, {"atom": "O", "its_metals_(and_how_many_O_each_has)": "none", "Bader_charge_e": -0.09, "spin": 0.88}]}, "other_charges'_lowest_forms,_with_electrons_at_the_conduction_edge": {"−1": {"away_Å": 0.6, "over_this_start,_with_that_move_but_no_barrier_eV": {"r²SCAN": -0.56, "HSE06": -0.79, "DD-PBE0": -1.23, "HISS": -1.19, "HSE06, relaxed": -0.81}}, "−2": {"away_Å": 0.6, "over_this_start,_with_that_move_but_no_barrier_eV": {"r²SCAN": -0.83, "HSE06": -1.18, "DD-PBE0": -2.05, "HISS": -1.96, "HSE06, relaxed": -1.24}}}, "search": "12 relaxations at neighbouring places, 13 NEBs and 10 saddles, some of which may be the same", "hops": [{"hop": "O₂ moves to another place", "its_move_Å": 2.9, "saddles_on_the_way": 1, "film's_change": {"furthest_move": "O by 3.51 Å", "move_over_0.5_Å": "4 O, 1 Zn and 1 Ga", "bonds_broken": "1 In–O and 1 Zn–O", "bonds_made": "2 In–O and 1 Ga–O"}, "saddle": {"its_unstable_mode_moves_most": "O", "bonds": ["O–O at 1.244 Å"], "its_anions": [{"atom": "O", "its_metals_(and_how_many_O_each_has)": "Zn at 2.10 Å (4 O), Zn at 2.38 Å (4 O)", "Bader_charge_e": -0.28, "spin": 0.65}, {"atom": "O", "its_metals_(and_how_many_O_each_has)": "none", "Bader_charge_e": -0.04, "spin": 0.89}], "moving_O's_metals": "Ga at 1.80 Å (4 O), Zn at 1.92 Å (4 O)", "atoms_within_3.5_Å_of_the_moving_O_xyz": "O 0.00 0.00 0.00; Ga 1.07 1.38 -0.44; Zn -0.63 -1.38 -1.16; O -1.23 0.81 -1.89; Ga 2.25 -0.47 1.22; O 2.63 0.22 -0.52; O -0.51 -2.84 0.16; O 1.11 2.40 1.19; O 1.30 0.03 2.70; O -0.47 1.19 -2.80; Ga 0.35 1.62 2.68; O 2.14 -2.26 0.73; O 0.81 -1.95 -2.48; O -2.56 -0.99 1.81; O 0.92 2.74 -1.62; O -1.41 1.30 2.88; Ga -1.93 -2.59 1.24", "imaginary_wavenumber_cm⁻¹": 59}, "end": {"it_is": "a triplet O₂ molecule", "bonds": ["O–O at 1.238 Å"], "its_anions": [{"atom": "O", "its_metals_(and_how_many_O_each_has)": "Zn at 2.12 Å (4 O), Zn at 2.37 Å (4 O)", "Bader_charge_e": -0.26, "spin": 0.66}, {"atom": "O", "its_metals_(and_how_many_O_each_has)": "none", "Bader_charge_e": 0.01, "spin": 0.96}]}, "end_over_the_start_eV": {"r²SCAN": 2.0, "HSE06": 2.26, "DD-PBE0": 2.29, "HISS": 2.43, "HSE06, relaxed": 2.24}, "barrier_eV": {"r²SCAN": 2.15, "HSE06": 2.42, "DD-PBE0": 2.46, "HISS": 2.59, "HSE06, relaxed": 2.39}, "barrier's_range_across_methods": {"eV": 0.44, "percent_of_their_mean": 18}, "zero-point_change_eV": 0.01, "rates": {"100 °C": {"prefactor_THz": 0.79, "log10_of_the_rate_per_second": {"r²SCAN": -17.2, "HSE06": -20.8, "DD-PBE0": -21.4, "HISS": -23.1, "HSE06, relaxed": -20.4}, "range_in_decades": 5.9}, "250 °C": {"prefactor_THz": 0.78, "log10_of_the_rate_per_second": {"r²SCAN": -8.9, "HSE06": -11.5, "DD-PBE0": -11.9, "HISS": -13.1, "HSE06, relaxed": -11.1}, "range_in_decades": 4.2}, "400 °C": {"prefactor_THz": 0.76, "log10_of_the_rate_per_second": {"r²SCAN": -4.2, "HSE06": -6.3, "DD-PBE0": -6.6, "HISS": -7.5, "HSE06, relaxed": -6.0}, "range_in_decades": 3.3}}}], "barriers_of_the_other_hops_that_were_found,_in_r²SCAN_at_the_lower_cutoff_eV": [3.29], "notes": ["The search also has a saddle that r²SCAN converged from a structure to which HSE06 had carried a higher one.", "In r²SCAN, HSE06, DD-PBE0, HISS and relaxed HSE06, another charge's lowest form lies under the top of every hop that was found, so it may sooner change its charge in a film that has free electrons. Doing so in place may take more."]}], "note_on_the_runs": "A run of rough relaxations has up to four, with the time of all and the steps of the longest.", "run_times": ["rough r²SCAN relaxations of a search, in our DFT code, 3 runs (173 atoms): 1,978 to 3,946 s each on 8 vCPUs (Intel Xeon).", "rough r²SCAN bands, with their saddles and descents, in our DFT code, 13 runs (173 atoms): 677 to 14,901 s each on 8 vCPUs (AMD EPYC, AMD EPYC 9755, Intel Xeon).", "r²SCAN saddle search and single point, in our DFT code, 2 runs (173 atoms): 349 to 752 s each on 16 vCPUs (AMD EPYC, Intel Xeon).", "HSE06 saddle search and single point, in our DFT code, 2 runs (173 atoms): 110 to 254 s each on one H100.", "a rough r²SCAN saddle and its descents, in our DFT code (173 atoms): 730 s on 8 vCPUs (AMD EPYC).", "single points in HSE06, DD-PBE0, HISS, with the search for lower states, in our DFT code, 2 runs (173 atoms): 162 to 227 s each on one H100.", "r²SCAN relaxation and single point, in our DFT code (173 atoms): 298 s on 16 vCPUs (AMD EPYC).", "HSE06 relaxation and single point, in our DFT code (173 atoms): 72 s on one H100.", "the whole cell's rough r²SCAN force constants, by finite differences, in our DFT code, 2 runs (173 atoms): 327 to 359 s each on one H100."]}